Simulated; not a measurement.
{"material": "P-3m1 SrZn₂P₂(0001) on Fm-3m Mg₂Ge(111)", "family": "junctions of semiconductors and insulators", "design": {"substrate": "Mg2Ge", "film": "SrZn2P2", "fit": 1}, "method": "One abrupt interface between two stoichiometric slabs in vacuum, at 0 K, with the film strained to the substrate. Indices are on the axes of each space group's standard setting. Each crystal was relaxed beforehand in r²SCAN+rVV10 in VASP. The learned potential PET-MAD ranked its faces and endings, and with D3 chose the arrangement, and but for magnetic metals and some other magnets set the film's thinning and inner displacements and each slab's far face, which DFT holds as they are. r²SCAN+rVV10 in our DFT code (PAW, 480 eV, dipole correction) relaxed up to 6 Å on each side of the interface, and the same atoms of each slab alone, for up to three pairs of endings. The values are those of the pair with the highest work of separation less the cost of its two cuts, which is the potential's less what the bare slabs gain in DFT. Band edges are those of the unstrained bulk crystals in HSE06, plus any spin–orbit shift from r²SCAN in VASP, lined up by the atoms' potentials in each slab's middle, and followed to the interface along any field there.", "check_against_measurements": {"summary": "The valence offsets were compared with published measurements on 103 pairs, whatever face was measured, and the conduction offsets on 40, many of them derived from measured gaps. They were 0.91 and 0.93 eV off (root mean square). Half of the valence offsets were within 0.38 eV, but 19 missed by over 1 eV, and the worst by 3.9 eV. Sorted afterwards, those with a face that is said to be made neutral by a partly filled plane, or with a warning of a field, did no better than predicting no change, and those with a gap of over 6 eV were about 1.2 eV off. The work and the dipole are unchecked. About a fifth of the library was added after this comparison: most of its magnets, ordered alloys and semimetals, every crystal of over 24 atoms, and those with Pr, Nd or a noble gas.", "properties": {"valence offset": {"bar": "missed, with a mean error in a change of 0.92 eV, against a bar of 0.35 and 1.76 for predicting no change", "least_change_taken_as_resolved": "0.95 eV"}, "conduction offset": {"bar": "missed, with a mean error in a change of 0.70 eV, against a bar of 0.35 and 1.42 for predicting no change", "least_change_taken_as_resolved": "0.95 eV"}}}, "known_limit": "Our DFT code often warns that a k-mesh, which is shifted off Γ, lacks the crystal's symmetry. For 107 bulk crystals with that warning, the HSE06 gaps were within 0.1 eV of VASP's. Its effect on the slabs is untested.", "warnings": ["Nothing tests how far the two crystals would react in time, or whether this interface could be grown. Other faces, endings or oxygen contents can give very different values."], "substrate": {"formula": "Mg2Ge", "space_group": "Fm-3m", "lattice_lengths_A": [6.343, 6.343, 6.343], "face": "(111)", "cells_in_the_ending": 1, "outer_planes_before_relaxing": "Mg, Ge at 0.9 Å, Mg at 1.8 Å", "on_the_relaxed_bare_face": "each element's outermost atom lies at a depth of 0.0 Å for Mg and 0.7 Å for Ge", "hse06_gap_eV": 0.42, "r2scan_rvv10_gap_without_spin_orbit_coupling_eV": 0.39, "spin_orbit_coupling_included": true, "bare_ionisation_energy_eV": 3.28, "bare_electron_affinity_eV": 2.86}, "film": {"formula": "SrZn2P2", "space_group": "P-3m1", "lattice_lengths_A": [4.068, 4.068, 7.079], "face": "(0001)", "cells_in_the_ending": 1, "outer_planes_before_relaxing": "Zn, P at 0.7 Å, Sr at 2.6 Å", "on_the_relaxed_bare_face": "each element's outermost atom lies at a depth of 0.0 Å for Zn, 0.4 Å for P and 2.5 Å for Sr", "note": "The lattice lengths are the unstrained crystal's, and the bare levels the strained film's.", "hse06_gap_eV": 1.45, "r2scan_rvv10_gap_without_spin_orbit_coupling_eV": 1.05, "spin_orbit_coupling_included": true, "bare_ionisation_energy_eV": 4.78, "bare_electron_affinity_eV": 3.33}, "fit": "4 cells of SrZn₂P₂(0001) on 3 of Mg₂Ge(111), with [2-1-10] along [1-21], in 52.3 Å² and 143 atoms; the film is strained by −4.5% and −4.5% in the plane and +2.6% along its normal", "values": {"valence_offset_eV": -0.5, "conduction_offset_eV": 0.52, "work_of_separation_J_per_m2": 0.96, "shortest_distance_across_A": 2.65, "interface_dipole_eV": 1.0, "alignment": "straddling (type I), with the lower conduction edge in Mg₂Ge and the higher valence edge in Mg₂Ge"}, "standard_errors": {}, "definitions": {"valence_offset_eV": "The film's valence edge less the substrate's.", "conduction_offset_eV": "The film's conduction edge less the substrate's.", "work_of_separation_J_per_m2": "The energy to part the interface into two relaxed slabs, with the film still strained.", "shortest_distance_across_A": "The shortest distance between an atom of the substrate and one of the film.", "interface_dipole_eV": "How far joining raises the film's levels against the substrate's, from where a common vacuum level puts them."}, "search": ["the learned potential PET-MAD, with D3's dispersion, relaxed 32 placings, and has a work of separation of 1.11 J/m² for this one", "Mg₂Ge ends, before relaxing and in one cell of its face, in Mg, Ge at 0.9 Å, Mg at 1.8 Å", "SrZn₂P₂ ends, before relaxing and in one cell of its face, in Zn, P at 0.7 Å, Sr at 2.6 Å"], "other_endings": [], "bonding": "shortest distance across 2.65 Å (Zn–Mg, the film's atom first); contacts within 1.17 times their covalent radii and 0.7 Å of both atoms' shortest: Zn–Mg 5.7 per nm² at 2.65 Å, P–Mg 5.7 per nm² at 2.66 Å, Zn–Ge 5.7 per nm² at 2.72 Å", "structure": {"cell_A": [[0.0, 7.768, 0.0], [-6.727, -3.884, 0.0], [0.0, 0.0, 67.2]], "symbols": "Mg Ge Mg Mg Ge Mg Mg Ge Mg Mg Ge Mg Mg Ge Mg Mg Ge Mg Mg Ge Mg Mg Ge Mg Mg Ge Mg Mg Ge Mg Mg Ge Mg Mg Ge Mg Mg Ge Mg Mg Ge Mg Mg Ge Mg Mg Ge Mg Mg Ge Mg Mg Ge Mg Mg Ge Mg Mg Ge Mg Mg Ge Mg Zn P Sr P Zn Zn P Sr P Zn Zn P Sr P Zn Zn P Sr P Zn Zn P Sr P Zn Zn P Sr P Zn Zn P Sr P Zn Zn P Sr P Zn Zn P Sr P Zn Zn P Sr P Zn Zn P Sr P Zn Zn P Sr P Zn Zn P Sr P Zn Zn P Sr P Zn Zn P Sr P Zn Zn P Sr P Zn", "substrate_atoms": 63, "positions_from_the_learned_potential_A": [[-4.49, 2.59, 7.35], [-4.49, -0.0, 8.05], [-2.24, 1.3, 9.05], [-4.48, -0.0, 10.85], [-2.24, 1.29, 11.79], [-4.48, 2.59, 12.69], [-2.24, 1.29, 14.52], [-4.48, 2.59, 15.43], [-4.48, 0.0, 16.35], [-4.48, 2.59, 18.18], [-4.48, 0.0, 19.1], [-2.24, 1.29, 20.01], [-4.48, 0.0, 21.84], [-2.24, 1.29, 22.76], [-4.48, 2.59, 23.67], [-2.24, 1.29, 25.5], [-4.49, 2.59, 26.41], [-4.44, 0.01, 27.34], [-4.48, 2.59, 29.17], [-4.4, 0.02, 30.09], [-2.09, 1.44, 30.97], [-0.0, 2.59, 7.35], [-0.0, -0.0, 8.05], [-4.48, -2.59, 9.05], [-6.73, 3.88, 10.85], [-4.48, -2.59, 11.79], [-0.0, 2.59, 12.69], [-4.48, -2.59, 14.52], [0.0, 2.59, 15.43], [0.0, 0.0, 16.35], [0.0, 2.59, 18.18], [0.0, 0.0, 19.1], [-4.48, -2.59, 20.01], [0.0, 0.0, 21.84], [-4.48, -2.59, 22.76], [0.0, 2.59, 23.67], [-4.48, -2.59, 25.5], [-0.0, 2.59, 26.44], [-0.02, 7.73, 27.34], [-0.0, 2.58, 29.12], [-0.03, 7.68, 30.09], [-4.69, -2.53, 30.96], [-2.24, -1.29, 7.35], [-2.24, 3.88, 8.05], [-6.73, 1.3, 9.05], [-2.24, 3.88, 10.85], [-6.73, 1.29, 11.79], [-2.24, 6.47, 12.69], [-0.0, 5.18, 14.52], [-2.24, -1.29, 15.43], [-2.24, 3.88, 16.35], [-2.24, -1.29, 18.18], [-2.24, 3.88, 19.1], [-0.0, 5.18, 20.01], [-2.24, 3.88, 21.84], [0.0, 5.18, 22.76], [-2.24, -1.29, 23.67], [0.0, 5.18, 25.5], [-2.24, -1.3, 26.37], [-2.27, 3.92, 27.34], [-2.24, 6.47, 29.14], [-2.31, 3.95, 30.09], [-6.68, 1.08, 30.96], [-5.61, 4.52, 59.85], [-0.01, 2.58, 59.45], [-1.13, 0.64, 57.33], [-5.61, 4.52, 55.35], [-0.0, 2.58, 54.63], [-5.61, 4.52, 52.81], [-0.01, 2.58, 52.09], [-1.13, 0.64, 50.09], [-5.61, 4.52, 48.09], [-0.0, 2.58, 47.37], [-5.61, 4.52, 45.55], [-0.01, 2.58, 44.83], [-1.13, 0.64, 42.82], [-5.61, 4.52, 40.83], [-0.0, 2.58, 40.1], [-5.61, 4.52, 38.28], [-0.01, 2.58, 37.56], [-1.07, 0.58, 35.6], [-5.33, 4.65, 33.49], [-0.01, 2.58, 33.15], [-5.61, 0.64, 59.85], [-0.01, 6.46, 59.45], [-1.13, 4.52, 57.33], [-5.61, 0.64, 55.35], [-0.0, 6.47, 54.63], [-5.61, 0.64, 52.81], [-0.01, 6.47, 52.09], [-1.13, 4.52, 50.09], [-5.61, 0.64, 48.09], [-0.0, 6.47, 47.37], [-5.61, 0.64, 45.55], [-0.01, 6.47, 44.83], [-1.13, 4.52, 42.82], [-5.61, 0.64, 40.83], [-0.0, 6.47, 40.1], [-5.61, 0.64, 38.28], [-6.73, 2.56, 37.57], [-1.21, 4.5, 35.6], [-5.86, 0.82, 33.49], [-0.11, 6.95, 32.73], [-2.25, 6.46, 59.85], [-3.37, 0.64, 59.45], [-4.49, -1.3, 57.33], [-2.25, 6.47, 55.35], [-3.37, 0.64, 54.63], [-2.25, 6.47, 52.81], [-3.37, 0.64, 52.09], [-4.49, -1.3, 50.09], [-2.25, 6.47, 48.09], [-3.37, 0.64, 47.37], [-2.25, 6.47, 45.55], [-3.37, 0.64, 44.83], [-4.49, -1.3, 42.82], [-2.25, 6.47, 40.83], [-3.37, 0.64, 40.1], [-2.25, 6.47, 38.28], [-3.36, 0.66, 37.57], [-4.47, -1.22, 35.6], [-2.25, 6.47, 33.55], [-3.74, 0.31, 32.71], [-2.25, 2.58, 59.85], [-3.37, 4.52, 59.45], [-4.49, 2.58, 57.33], [-2.25, 2.58, 55.35], [-3.37, 4.52, 54.63], [-2.25, 2.58, 52.81], [-3.37, 4.52, 52.09], [-4.49, 2.58, 50.09], [-2.25, 2.58, 48.09], [-3.37, 4.52, 47.37], [-2.25, 2.58, 45.55], [-3.37, 4.52, 44.83], [-4.49, 2.58, 42.82], [-2.25, 2.58, 40.83], [-3.37, 4.52, 40.1], [-2.25, 2.58, 38.28], [-3.39, 4.53, 37.57], [-4.49, 2.58, 35.51], [-2.29, 2.27, 33.49], [-2.9, 4.37, 32.72]], "relaxed_positions_A": [[-4.49, 2.59, 7.35], [-4.49, -0.0, 8.05], [-2.24, 1.3, 9.05], [-4.48, -0.0, 10.85], [-2.24, 1.29, 11.79], [-4.48, 2.59, 12.69], [-2.24, 1.29, 14.52], [-4.48, 2.59, 15.43], [-4.48, 0.0, 16.35], [-4.48, 2.59, 18.18], [-4.48, 0.0, 19.1], [-2.24, 1.29, 20.01], [-4.48, 0.0, 21.84], [-2.24, 1.29, 22.76], [-4.48, 2.59, 23.67], [-2.24, 1.29, 25.5], [-4.49, 2.59, 26.42], [-4.44, 0.01, 27.34], [-4.49, 2.59, 29.19], [-4.39, 0.01, 30.1], [-2.09, 1.43, 30.99], [-0.0, 2.59, 7.35], [-0.0, -0.0, 8.05], [-4.48, -2.59, 9.05], [-6.73, 3.88, 10.85], [-4.48, -2.59, 11.79], [0.0, 2.59, 12.69], [-4.48, -2.59, 14.52], [0.0, 2.59, 15.43], [0.0, 0.0, 16.35], [0.0, 2.59, 18.18], [0.0, 0.0, 19.1], [-4.48, -2.59, 20.01], [0.0, 0.0, 21.84], [-4.48, -2.59, 22.76], [0.0, 2.59, 23.67], [-4.48, -2.59, 25.5], [-0.0, 2.59, 26.46], [-0.01, 7.72, 27.34], [-0.0, 2.59, 29.16], [-0.04, 7.67, 30.11], [-4.68, -2.53, 30.99], [-2.24, -1.29, 7.35], [-2.24, 3.88, 8.05], [-6.73, 1.3, 9.05], [-2.24, 3.88, 10.85], [-6.73, 1.29, 11.79], [-2.24, 6.47, 12.69], [0.0, 5.18, 14.52], [-2.24, -1.29, 15.43], [-2.24, 3.88, 16.35], [-2.24, -1.29, 18.18], [-2.24, 3.88, 19.1], [0.0, 5.18, 20.01], [-2.24, 3.88, 21.84], [0.0, 5.18, 22.76], [-2.24, -1.29, 23.67], [0.0, 5.18, 25.5], [-2.24, -1.3, 26.38], [-2.28, 3.92, 27.34], [-2.24, 6.47, 29.15], [-2.31, 3.96, 30.11], [-6.69, 1.09, 30.98], [-5.61, 4.52, 59.87], [-0.01, 2.58, 59.46], [-1.13, 0.64, 57.35], [-5.61, 4.52, 55.36], [-0.0, 2.58, 54.65], [-5.61, 4.53, 52.82], [-0.01, 2.58, 52.1], [-1.13, 0.64, 50.1], [-5.61, 4.53, 48.11], [-0.0, 2.58, 47.38], [-5.61, 4.53, 45.56], [-0.01, 2.58, 44.84], [-1.13, 0.64, 42.84], [-5.61, 4.53, 40.84], [-0.0, 2.58, 40.12], [-5.61, 4.53, 38.3], [-0.01, 2.58, 37.58], [-1.07, 0.58, 35.61], [-5.33, 4.65, 33.5], [-0.01, 2.58, 33.16], [-5.61, 0.64, 59.87], [-0.01, 6.46, 59.46], [-1.13, 4.52, 57.35], [-5.61, 0.64, 55.36], [-0.0, 6.47, 54.65], [-5.61, 0.64, 52.82], [-0.01, 6.47, 52.1], [-1.13, 4.53, 50.1], [-5.61, 0.64, 48.11], [-0.0, 6.47, 47.38], [-5.61, 0.64, 45.56], [-0.01, 6.47, 44.84], [-1.13, 4.53, 42.84], [-5.61, 0.64, 40.84], [-0.0, 6.47, 40.12], [-5.61, 0.64, 38.3], [-6.73, 2.56, 37.59], [-1.21, 4.5, 35.61], [-5.86, 0.82, 33.5], [-0.11, 6.96, 32.73], [-2.25, 6.47, 59.87], [-3.37, 0.64, 59.46], [-4.49, -1.3, 57.35], [-2.25, 6.47, 55.36], [-3.37, 0.64, 54.65], [-2.25, 6.47, 52.82], [-3.37, 0.64, 52.1], [-4.49, -1.3, 50.1], [-2.25, 6.47, 48.11], [-3.37, 0.64, 47.38], [-2.25, 6.47, 45.56], [-3.37, 0.64, 44.84], [-4.49, -1.3, 42.84], [-2.25, 6.47, 40.84], [-3.37, 0.64, 40.12], [-2.25, 6.47, 38.3], [-3.36, 0.66, 37.59], [-4.47, -1.21, 35.61], [-2.25, 6.47, 33.55], [-3.75, 0.3, 32.73], [-2.25, 2.58, 59.87], [-3.37, 4.52, 59.46], [-4.49, 2.58, 57.35], [-2.25, 2.58, 55.36], [-3.37, 4.53, 54.65], [-2.25, 2.58, 52.82], [-3.37, 4.53, 52.1], [-4.49, 2.58, 50.1], [-2.25, 2.58, 48.11], [-3.37, 4.53, 47.38], [-2.25, 2.58, 45.56], [-3.37, 4.53, 44.84], [-4.49, 2.58, 42.84], [-2.25, 2.58, 40.84], [-3.37, 4.53, 40.12], [-2.25, 2.58, 38.3], [-3.39, 4.53, 37.59], [-4.49, 2.58, 35.51], [-2.28, 2.28, 33.5], [-2.89, 4.37, 32.73]], "largest_force_eV_per_A": 0.02}, "run_times": ["structure search with the learned potential PET-MAD and D3 (143 atoms): 202 s on 16 vCPUs (AMD EPYC).", "r²SCAN+rVV10 potentials and edges of a bulk crystal in our DFT code, 2 runs (3 to 5 atoms): 4 to 5 s each on 16 vCPUs (AMD EPYC).", "HSE06 band edges of a bulk crystal in our DFT code, 2 runs (3 to 5 atoms): 9 to 10 s each on 16 vCPUs (AMD EPYC, Intel Xeon).", "r²SCAN+rVV10 relaxation of a slab in our DFT code, 3 runs (63 to 143 atoms): 66 to 588 s each on 16 vCPUs (AMD EPYC).", "r²SCAN+rVV10 single point of a slab in our DFT code, 3 runs (63 to 143 atoms): 38 to 318 s each on 16 vCPUs (AMD EPYC)."]}